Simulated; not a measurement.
{"property": "nucleation of a metal on a surface: a small cluster, flat against heaped", "metal": "Mg", "atoms": 4, "substrate": "bare AlN(10-10)", "series": ["Mg clusters on bare AlN(10-10), by the number of atoms", "Clusters of 4 atoms on bare AlN(10-10), by the metal", "Clusters of 4 Mg atoms, by the substrate"], "slab": "The slab was cut from the bulk crystal, with 4 bilayers and a bare, relaxed back. The lowest 2 are held. Its cell has 96 atoms.", "method": "Plane-wave PAW DFT, with a dipole correction, a 2×2 k-mesh and 0.03 eV of Gaussian smearing, from which the energies are extrapolated to none. r²SCAN+rVV10 (cutoff 510 eV) chose the structures. PBEsol (510 eV) and rev-vdW-DF2 (510 eV) relaxed those again wherever they give a value, with no wider search. All are on r²SCAN+rVV10's lattice. HSE06+D3(BJ) (510 eV) gives single points on r²SCAN+rVV10's structures. In the DFT code each final energy had a search for lower electronic states with collinear spins, which doesn't try every magnetic order. There is no spin–orbit, zero-point or thermal term, and no vibrations were calculated. The free atom is in each method's lowest state, which needn't be the real atom's.", "search": "The learned potentials PET-MAD-S v1.6.0 and PET-OMat-S v1.0.0 (with D3) and a third one relaxed 450 random, grown and altered starts, and any that split or came within 4.3 Å of its periodic image was dropped. r²SCAN+rVV10 at 450 eV on a 1×1 k-mesh shifted off Γ began to relax 16 of their low structures, and went on with 6, of which 3 had the full settings. A potential also chose some of the relaxations' steps, but every structure here ends on DFT's own forces (at most 0.06 eV/Å, or 0.08 in the other relaxed methods).", "definitions": "A cluster is heaped if an atom sits on top of others, or stands over 1.2 Å above one and clearly further from the slab, so an upright one counts. Any other is called flat, and can be tilted, puckered or even three-dimensional. Either may be a saddle. One under which a bond of the slab has parted counts apart, as reacted. Reactions, alloying and defects weren't searched for. But for their difference, the energies are of the lower of flat and heaped, and a positive binding is a gain.", "known_errors": "This method missed our own marks against measurements. In r²SCAN+rVV10, dimers' binding on metals had a median error of 47% (0.09 eV; always guessing the measured median gives 34%), too strong in 6 of 14, with the right sign in 10 of 11 changes over 0.1 eV. Lone atoms' binding, nearly all on metals, had a median error of 26% (0.53 eV; always guessing the measured median gives 15%), too strong in 21 of 26, with the right sign in 48 of 62 changes over 0.1 eV. Whether the flat cluster of six is the lower gave the observed wetting in 50 of 59 pairs, and wrongly said 'wets' in 9 and 'does not wet' in 0, while guessing that metals alone are wetted gets 50. No nitride, silica or passivated face was among these. A search of twice the effort from another seed, on 25 random pairs of this sort, ended over 0.1 eV lower for 8 of 129 structures and as much higher for 1 (by at most 1.2 eV, or 11% of that one's binding against free atoms). It found 6 forms that the first hadn't, and missed 3. With a denser mesh (and a metal one layer thicker) or a wider sheet, the binding per atom of 12 clusters of four against free atoms moved by at most 0.09 eV (2%). Heaped less flat moved by at most 0.11 eV (10% of its mean size), but for one case whose new search missed the lowest heap, by 2.0 eV.", "note": "Its flat form's atoms differ in height by 1.1 Å, so that form isn't a level layer.", "energies_eV": {"binding per atom, against lone adatoms": {"r²SCAN+rVV10": 0.22, "PBEsol": 0.2, "rev-vdW-DF2": 0.08, "HSE06+D3(BJ)": 0.19}, "binding of the last atom, against a lone adatom": {"r²SCAN+rVV10": 0.7, "PBEsol": 0.72, "rev-vdW-DF2": 0.38}, "energy per atom over the bulk metal": {"r²SCAN+rVV10": 0.06, "PBEsol": 0.08, "rev-vdW-DF2": -0.03}, "binding per atom, against free atoms": {"r²SCAN+rVV10": 1.75, "PBEsol": 1.63, "rev-vdW-DF2": 1.4, "HSE06+D3(BJ)": 1.74}, "binding against two clusters, of 2 and 2 atoms": {"r²SCAN+rVV10": 0.49, "PBEsol": 0.79, "HSE06+D3(BJ)": 0.81}}, "agreement_on_the_sign": {"binding per atom, against lone adatoms": "all 4 methods agree"}, "changes_of_form": ["In rev-vdW-DF2 the heaped cluster became flat."], "structures_in_r²SCAN+rVV10": {"surface_cell_ang": [[10.56, 0.0], [-4.69, 8.77]], "flat": {"shape": "three-dimensional", "raised_atoms": 0, "distances_between_neighbours_ang": [2.86, 2.87, 2.98, 3.13], "each_atom's_nearest_in_the_slab_ang": ["N 2.01", "Al 3.06, Al 3.10", "N 2.01", "N 2.16, N 2.18"], "heights_over_the_clean_slab's_highest_atom_but_H_ang": [1.98, 2.71, 1.95, 1.57], "largest_move_of_a_slab_atom_but_H_ang": 0.3, "atoms'_Hirshfeld_moments_muB": [0.1, -0.1, 0.0, -0.1], "moment_of_the_cell_muB": 0.0, "highest_filled_and_lowest_empty_level_on_the_mesh_from_the_vacuum_eV": [-3.65, -3.01], "binding_within_the_cluster_lifted_off_and_frozen_eV": 0.72, "binding_of_that_frozen_cluster_to_the_slab_eV": 6.3, "distance_to_its_periodic_image_ang": 5.1, "atoms_from_its_middle_ang": ["Mg 2.23 -0.92 -0.07", "Mg -0.20 0.40 0.66", "Mg -0.56 -2.33 -0.11", "Mg -1.47 2.85 -0.48"], "nearest_slab_atoms_ang": ["N -0.29 -2.72 -2.06", "N 2.45 -1.27 -2.04", "N -0.02 3.18 -2.05", "N -2.60 1.80 -2.03", "Al -1.57 2.96 -3.05", "Al 3.28 -2.92 -2.08", "Al 0.63 -4.32 -2.07", "Al -1.78 0.14 -1.95", "Al 0.89 1.57 -1.99", "Al -1.97 -2.90 -2.85", "Al 3.53 0.03 -2.83", "Al 0.78 -1.43 -2.88", "N -2.45 4.62 -3.00"]}, "heaped": {"shape": "three-dimensional", "raised_atoms": 1, "distances_between_neighbours_ang": [2.84, 2.86, 2.93, 2.94, 3.34], "each_atom's_nearest_in_the_slab_ang": ["Al 2.91", "N 2.06", "N 2.17, N 2.22", "Al 3.49"], "heights_over_the_clean_slab's_highest_atom_but_H_ang": [2.72, 1.92, 1.69, 3.6], "largest_move_of_a_slab_atom_but_H_ang": 0.34, "atoms'_Hirshfeld_moments_muB": [0.0, 0.0, 0.0, 0.0], "moment_of_the_cell_muB": 0.0, "highest_filled_and_lowest_empty_level_on_the_mesh_from_the_vacuum_eV": [-4.08, -3.5], "binding_within_the_cluster_lifted_off_and_frozen_eV": 1.12, "binding_of_that_frozen_cluster_to_the_slab_eV": 4.76, "distance_to_its_periodic_image_ang": 6.0, "atoms_from_its_middle_ang": ["Mg 1.72 0.04 0.24", "Mg -0.04 -2.17 -0.56", "Mg -0.69 2.10 -0.79", "Mg -0.99 0.03 1.12"], "nearest_slab_atoms_ang": ["N 0.23 -2.99 -2.43", "N 0.53 2.86 -2.42", "N -2.07 1.50 -2.43", "Al -1.02 2.66 -3.40", "Al -1.22 -0.18 -2.36", "Al 1.43 1.20 -2.42", "Al 1.31 -1.68 -3.31", "Al -1.46 -3.18 -3.26", "N 2.94 -1.52 -2.49", "Al 1.07 -4.55 -2.72"]}}, "states_in_HSE06+D3(BJ)": {"flat": {"moment_of_the_cell_muB": 0.0, "highest_filled_and_lowest_empty_level_on_the_mesh_from_the_vacuum_eV": [-3.62, -2.78]}, "heaped": {"moment_of_the_cell_muB": 0.0, "highest_filled_and_lowest_empty_level_on_the_mesh_from_the_vacuum_eV": [-4.16, -3.25]}, "clean slab": {"band_edges_from_the_vacuum_on_a_2x2_mesh_through_Gamma_eV": [-6.3, -2.43]}}, "lone_adatom": {"binding_against_the_free_atom_eV": {"r²SCAN+rVV10": 1.53, "PBEsol": 1.44, "rev-vdW-DF2": 1.32, "HSE06+D3(BJ)": 1.56}, "in_r²SCAN+rVV10": {"each_atom's_nearest_in_the_slab_ang": ["N 2.06"], "heights_over_the_clean_slab's_highest_atom_but_H_ang": [1.82], "largest_move_of_a_slab_atom_but_H_ang": 0.28, "bader_charge_e": 0.86, "atoms'_Hirshfeld_moments_muB": [0.0], "moment_of_the_cell_muB": 0.0, "highest_filled_and_lowest_empty_level_on_the_mesh_from_the_vacuum_eV": [-4.35, -2.56]}}, "free_atom's_unpaired_electrons": {"r²SCAN+rVV10": 0.0, "PBEsol": 0.0, "rev-vdW-DF2": 0.0, "HSE06+D3(BJ)": 0.0}, "bulk_metal_cohesive_energy_eV": {"r²SCAN+rVV10": 1.82, "PBEsol": 1.72, "rev-vdW-DF2": 1.37}, "clean_slab_in_r²SCAN+rVV10": {"band_edges_from_the_vacuum_on_a_2x2_mesh_through_Gamma_eV": [-5.83, -2.68]}, "other_runs": "Those of the lone adatom, the clean slab and the other references are in this pair's record of two atoms, and each smaller cluster's in its own.", "notes_on_the_results": {"doubts": ["With 4 Mg, a heaped structure that was about 0.9 eV lower on the rough settings didn't keep that form as it was relaxed further. So the heaped one that is left lies high, and the energies that would rest on it are left out."]}, "run_times": ["relaxations with a learned potential, and not DFT, 5 runs (100 atoms): 1 to 22 s each on one shared H100.", "search for a cluster's structures on the learned potential PET-MAD-S v1.6.0 (100 atoms): 419 s on 8 vCPUs (Intel Xeon).", "search for a cluster's structures on the learned potential PET-OMat-S v1.0.0 (100 atoms): 328 s on 8 vCPUs (Intel Xeon).", "r²SCAN+rVV10 points of a first look at a cluster, in the DFT code, 7 runs (100 atoms): 10 to 15 s each on one H100.", "r²SCAN+rVV10 points of a first look at a cluster (first steps chosen on PET-MAD-S v1.6.0, corrected to them), in the DFT code, 6 runs (100 atoms): 19 to 20 s each on one H100.", "r²SCAN+rVV10 points of a first look at a cluster (first steps chosen on PET-OMat-S v1.0.0, corrected to them), in the DFT code, 3 runs (100 atoms): 17 to 20 s each on one H100.", "r²SCAN+rVV10 points that relax a cluster (first steps chosen on PET-MAD-S v1.6.0, corrected to them), in the DFT code, 2 runs (100 atoms): 22 to 24 s each on one H100.", "r²SCAN+rVV10 points that relax a cluster (first steps chosen on PET-OMat-S v1.0.0, corrected to them), in the DFT code (100 atoms): 33 s on one H100.", "r²SCAN+rVV10 points that relax a cluster, in the DFT code, 3 runs (100 atoms): 8 to 41 s each on one H100.", "r²SCAN+rVV10 points that relax a cluster, with the search for lower states (first steps chosen on PET-MAD-S v1.6.0, corrected to them), in the DFT code (100 atoms): 42 s on one H100.", "r²SCAN+rVV10 points that relax a cluster, with the search for lower states (first steps chosen on PET-OMat-S v1.0.0, corrected to them), in the DFT code (100 atoms): 37 s on one H100.", "r²SCAN+rVV10 points that relax a cluster, with the search for lower states, in the DFT code (100 atoms): 17 s on one H100.", "PBEsol points that relax a cluster, with the search for lower states (first steps chosen on PET-OMat-S v1.0.0, corrected to them), in the DFT code (100 atoms): 36 s on one H100.", "rev-vdW-DF2 points that relax a cluster, with the search for lower states (first steps chosen on PET-OMat-S v1.0.0, corrected to them), in the DFT code (100 atoms): 41 s on one H100.", "HSE06+D3(BJ) single point of a cluster on its slab, with the search for lower states, in the DFT code, 2 runs (100 atoms): 30 to 42 s each on one H100.", "r²SCAN+rVV10 single points of a cluster lifted off its slab, with the search for lower states, in the DFT code, 2 runs (4 atoms): 11 to 12 s each on one H100.", "PBEsol points that relax a cluster, with the search for lower states, in the DFT code (100 atoms): 13 s on one H100.", "rev-vdW-DF2 points that relax a cluster, with the search for lower states, in the DFT code, 2 runs (100 atoms): 25 to 57 s each on one H100."]}